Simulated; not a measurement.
{"series": "Vacancies, alone or with a guest, diffusing along the Σ3 (112) twin boundary of CoSi (B20)", "what_changes": "the moving element", "about": "These values are gathered from the members' own records, and the series may have further members that aren't given here. A pair of members is compared in the methods that have both. The methods disagree on it if two put it in opposite orders, each by more than any stated margin, and it's otherwise too close to tell if one is within that margin. Signs are counted likewise. A percentage is null where the mean size is within the margin. Agreement between methods doesn't show that they're right.", "quantities": [{"quantity": "migration barrier in the easiest direction, in eV", "methods_and_checks": ["Each migration barrier counts from the lowest state in its own cell, so a boundary that binds the mover can have a higher one than the crystal and still carry more. A migration barrier leaves out the cost of forming the defect. Antisites weren't sought beside a guest, while one of the host's own defects stands for any small group that was found with that atom less or more. Too few measurements could be compared to pass or fail our migration barriers in conducting compounds. The mean error of r²SCAN was 1.56 eV for 3 loosely measured activation energies of guests in films of TiN (205% of their size, with all of ours too high). Such measurements disagree widely, and a film may have open gaps between its grains."], "members": [{"member": "the Si vacancy"}, {"member": "S in place of Co, with one Co vacancy"}, {"member": "S in place of Si, with one Si vacancy"}, {"member": "Cl in place of Co, with one Co vacancy"}, {"member": "Cl in place of Si, with one Si vacancy"}, {"member": "the Co vacancy"}]}, {"quantity": "segregation energy of the lowest state, in eV (negative where it's bound)", "methods_and_checks": [{"for": ["the Si vacancy", "S in place of Si, with one Si vacancy", "Cl in place of Si, with one Si vacancy", "the Co vacancy"], "about": "Each migration barrier counts from the lowest state in its own cell, so a boundary that binds the mover can have a higher one than the crystal and still carry more. A migration barrier leaves out the cost of forming the defect. Antisites weren't sought beside a guest, while one of the host's own defects stands for any small group that was found with that atom less or more. Too few measurements could be compared to pass or fail our migration barriers in conducting compounds. The mean error of r²SCAN was 1.56 eV for 3 loosely measured activation energies of guests in films of TiN (205% of their size, with all of ours too high). Such measurements disagree widely, and a film may have open gaps between its grains. "}, {"for": ["S in place of Co, with one Co vacancy", "Cl in place of Co, with one Co vacancy"], "about": "Each migration barrier counts from the lowest state in its own cell, so a boundary that binds the mover can have a higher one than the crystal and still carry more. A migration barrier leaves out the cost of forming the defect. Antisites weren't sought beside a guest, while one of the host's own defects stands for any small group that was found with that atom less or more. Too few measurements could be compared to pass or fail our migration barriers in conducting compounds. The mean error of r²SCAN was 1.56 eV for 3 loosely measured activation energies of guests in films of TiN (205% of their size, with all of ours too high). Such measurements disagree widely, and a film may have open gaps between its grains. The perfect crystal's energy, from which a segregation energy counts, is corrected to a cell of 432 sites, by r²SCAN's change there, in every method. "}], "members": [{"member": "the Si vacancy"}, {"member": "S in place of Co, with one Co vacancy"}, {"member": "S in place of Si, with one Si vacancy"}, {"member": "Cl in place of Co, with one Co vacancy"}, {"member": "Cl in place of Si, with one Si vacancy"}, {"member": "the Co vacancy"}]}, {"quantity": "migration barrier in the easiest direction less the perfect crystal's, in eV", "methods_and_checks": ["Each migration barrier counts from the lowest state in its own cell, so a boundary that binds the mover can have a higher one than the crystal and still carry more. A migration barrier leaves out the cost of forming the defect. Antisites weren't sought beside a guest, while one of the host's own defects stands for any small group that was found with that atom less or more. Too few measurements could be compared to pass or fail our migration barriers in conducting compounds. The mean error of r²SCAN was 1.56 eV for 3 loosely measured activation energies of guests in films of TiN (205% of their size, with all of ours too high). Such measurements disagree widely, and a film may have open gaps between its grains."], "members": [{"member": "the Si vacancy"}, {"member": "S in place of Co, with one Co vacancy"}, {"member": "S in place of Si, with one Si vacancy"}, {"member": "Cl in place of Co, with one Co vacancy"}, {"member": "Cl in place of Si, with one Si vacancy"}, {"member": "the Co vacancy"}]}, {"quantity": "activation energy of that mover's dilute flux in the easiest direction less the perfect crystal's, in eV (with the segregation energy counted)", "methods_and_checks": [{"for": ["the Si vacancy", "S in place of Si, with one Si vacancy", "Cl in place of Si, with one Si vacancy", "the Co vacancy"], "about": "Each migration barrier counts from the lowest state in its own cell, so a boundary that binds the mover can have a higher one than the crystal and still carry more. A migration barrier leaves out the cost of forming the defect. Antisites weren't sought beside a guest, while one of the host's own defects stands for any small group that was found with that atom less or more. Too few measurements could be compared to pass or fail our migration barriers in conducting compounds. The mean error of r²SCAN was 1.56 eV for 3 loosely measured activation energies of guests in films of TiN (205% of their size, with all of ours too high). Such measurements disagree widely, and a film may have open gaps between its grains. "}, {"for": ["S in place of Co, with one Co vacancy", "Cl in place of Co, with one Co vacancy"], "about": "Each migration barrier counts from the lowest state in its own cell, so a boundary that binds the mover can have a higher one than the crystal and still carry more. A migration barrier leaves out the cost of forming the defect. Antisites weren't sought beside a guest, while one of the host's own defects stands for any small group that was found with that atom less or more. Too few measurements could be compared to pass or fail our migration barriers in conducting compounds. The mean error of r²SCAN was 1.56 eV for 3 loosely measured activation energies of guests in films of TiN (205% of their size, with all of ours too high). Such measurements disagree widely, and a film may have open gaps between its grains. The perfect crystal's energy, from which a segregation energy counts, is corrected to a cell of 432 sites, by r²SCAN's change there, in every method. "}], "members": [{"member": "the Si vacancy"}, {"member": "S in place of Co, with one Co vacancy"}, {"member": "S in place of Si, with one Si vacancy"}, {"member": "Cl in place of Co, with one Co vacancy"}, {"member": "Cl in place of Si, with one Si vacancy"}, {"member": "the Co vacancy"}]}]}